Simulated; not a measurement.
{"property": "nucleation of a metal on a surface: a small cluster, flat against heaped", "metal": "In", "atoms": 3, "substrate": "bare C54-TiSi₂(001)", "series": ["In clusters on bare C54-TiSi₂(001), by the number of atoms", "Clusters of 3 atoms on bare C54-TiSi₂(001), by the metal", "Clusters of 3 In atoms, by the substrate"], "slab": "The slab was cut from the bulk crystal, with 4 atomic layers. The lowest 2 are held at the bulk's places. Its cell has 96 atoms. This four-layer slab takes a slight (2×1) distortion, which is calculated and not a measured one. This clean face is only metastable. ", "method": "Plane-wave PAW DFT, with a dipole correction, a 3×3 k-mesh and 0.15 eV of Gaussian smearing, from which the energies are extrapolated to none. r²SCAN+rVV10 (cutoff 450 eV) chose the structures. RPBE (420 eV) and PBEsol (420 eV) relaxed those again wherever they give a value, with no wider search. All are on r²SCAN+rVV10's lattice. In the DFT code each final energy had a search for lower electronic states with collinear spins, which doesn't try every magnetic order. There is no spin–orbit, zero-point or thermal term, and no vibrations were calculated. The free atom is in each method's lowest state, which needn't be the real atom's.", "search": "The learned potentials PET-MAD-S v1.6.0 and PET-OMat-S v1.0.0 (with D3) and a third one relaxed 370 random, grown and altered starts, and any that split or came within 4.3 Å of its periodic image was dropped. r²SCAN+rVV10 at 450 eV on a 2×2 k-mesh shifted off Γ began to relax 12 of their low structures, and went on with 3, of which 2 had the full settings. A potential also chose some of the relaxations' steps, but every structure here ends on DFT's own forces (at most 0.06 eV/Å, or 0.08 in the other relaxed methods).", "definitions": "A cluster is heaped if an atom sits on top of others, or stands over 1.2 Å above one and clearly further from the slab, so an upright one counts. Any other is called flat, and can be tilted, puckered or even three-dimensional. Either may be a saddle. One under which a bond of the slab has parted counts apart, as reacted. Reactions, alloying and defects weren't searched for. But for their difference, the energies are of the lower of flat and heaped, and a positive binding is a gain.", "known_errors": "This method missed our own marks against measurements. In r²SCAN+rVV10, dimers' binding on metals had a median error of 47% (0.09 eV; always guessing the measured median gives 34%), too strong in 6 of 14, with the right sign in 10 of 11 changes over 0.1 eV. Lone atoms' binding, nearly all on metals, had a median error of 26% (0.53 eV; always guessing the measured median gives 15%), too strong in 21 of 26, with the right sign in 48 of 62 changes over 0.1 eV. Whether the flat cluster of six is the lower gave the observed wetting in 50 of 59 pairs, and wrongly said 'wets' in 9 and 'does not wet' in 0, while guessing that metals alone are wetted gets 50. No nitride, silica or passivated face was among these. A search of twice the effort from another seed, on 25 random pairs of this sort, ended over 0.1 eV lower for 8 of 129 structures and as much higher for 1 (by at most 1.2 eV, or 11% of that one's binding against free atoms). It found 6 forms that the first hadn't, and missed 3. With a denser mesh (and a metal one layer thicker) or a wider sheet, the binding per atom of 12 clusters of four against free atoms moved by at most 0.09 eV (2%). Heaped less flat moved by at most 0.11 eV (10% of its mean size), but for one case whose new search missed the lowest heap, by 2.0 eV.", "doubts": ["Some of these results are doubtful; see the notes after them."], "energies_eV": {"binding per atom, against lone adatoms": {"r²SCAN+rVV10": 0.2, "RPBE": 0.12, "PBEsol": 0.21}, "binding of the last atom, against a lone adatom": {"r²SCAN+rVV10": 0.1, "RPBE": -0.02, "PBEsol": 0.14}, "binding per atom, against free atoms": {"r²SCAN+rVV10": 2.76, "RPBE": 2.03, "PBEsol": 2.84}}, "agreement_on_the_sign": {"binding per atom, against lone adatoms": "all 3 methods agree"}, "forms_not_found": {"heaped": "Of the heaped structures that r²SCAN+rVV10 followed, 1 became flat."}, "reacted_over_the_lowest_intact_in_r²SCAN+rVV10_eV": -0.2, "structures_in_r²SCAN+rVV10": {"surface_cell_ang": [[12.55, 0.0], [-1.76, 12.49]], "flat": {"shape": "planar", "raised_atoms": 0, "distances_between_neighbours_ang": [2.93, 2.94], "each_atom's_nearest_in_the_slab_ang": ["Si 2.87, Si 2.87, Ti 3.05", "Si 2.68, Si 2.74", "Si 2.66, Si 2.75"], "heights_over_the_clean_slab's_highest_atom_but_H_ang": [2.4, 2.25, 2.22], "largest_move_of_a_slab_atom_but_H_ang": 0.26, "bader_charge_e": -0.01, "atoms'_Hirshfeld_moments_muB": [0.0, 0.0, 0.0], "moment_of_the_cell_muB": 0.0, "work_function_eV": 4.19, "binding_within_the_cluster_lifted_off_and_frozen_eV": 3.01, "binding_of_that_frozen_cluster_to_the_slab_eV": 5.29, "distance_to_its_periodic_image_ang": 8.1, "atoms_from_its_middle_ang": ["In -1.12 -0.36 0.11", "In 1.29 -2.04 -0.04", "In -0.17 2.40 -0.07"], "nearest_slab_atoms_ang": ["Si 1.07 3.19 -2.30", "Si 2.75 -1.94 -2.29", "Si -0.14 -1.53 -2.32", "Si -1.12 1.16 -2.33", "Ti -2.85 -0.92 -2.34", "Ti -1.75 3.78 -2.33", "Ti 0.87 -4.03 -2.36"]}, "reacted": {"shape": "a line", "distances_between_neighbours_ang": [2.88, 2.89], "each_atom's_nearest_in_the_slab_ang": ["Si 2.72, Si 2.84, Ti 3.01", "Si 2.70, Si 2.71", "Si 2.72, Si 2.88, Ti 3.04"], "heights_over_the_clean_slab's_highest_atom_but_H_ang": [2.33, 2.27, 2.38], "slab_bonds_parted": {"Si–Si": 1}, "largest_move_of_a_slab_atom_but_H_ang": 0.4, "bader_charge_e": 0.08, "atoms'_Hirshfeld_moments_muB": [0.0, 0.0, 0.0], "moment_of_the_cell_muB": 0.0, "work_function_eV": 4.07, "distance_to_its_periodic_image_ang": 7.9, "atoms_from_its_middle_ang": ["In -2.56 -1.33 0.00", "In 0.02 -0.03 -0.06", "In 2.54 1.36 0.05"], "nearest_slab_atoms_ang": ["Si -0.87 -1.29 -2.28", "Si 0.91 1.18 -2.31", "Si 3.54 0.60 -2.36", "Si -3.70 -0.45 -2.31", "Ti -2.81 -3.16 -2.38", "Ti 2.72 3.19 -2.37", "Ti 1.85 -1.55 -2.32", "Ti -1.81 1.49 -2.34"]}}, "lone_adatom": {"binding_against_the_free_atom_eV": {"r²SCAN+rVV10": 2.57, "RPBE": 1.91, "PBEsol": 2.63}, "in_r²SCAN+rVV10": {"each_atom's_nearest_in_the_slab_ang": ["Si 2.69, Si 2.71"], "heights_over_the_clean_slab's_highest_atom_but_H_ang": [2.25], "largest_move_of_a_slab_atom_but_H_ang": 0.16, "bader_charge_e": 0.03, "atoms'_Hirshfeld_moments_muB": [0.0], "moment_of_the_cell_muB": 0.0, "work_function_eV": 4.05}}, "free_atom's_unpaired_electrons": {"r²SCAN+rVV10": 1.0, "RPBE": 1.0, "PBEsol": 1.0}, "clean_slab_in_r²SCAN+rVV10": {"work_function_eV": 3.84}, "other_runs": "Those of the lone adatom, the clean slab and the other references are in this pair's record of two atoms, and each smaller cluster's in its own.", "notes_on_the_results": {"doubts": ["With 1, 2 and 3 In a reacted structure lies lower in r²SCAN+rVV10, so the intact ones that the energies use are only metastable."]}, "run_times": ["relaxations with a learned potential, and not DFT, 3 runs (99 atoms): 1 to 15 s each on one shared H100.", "search for a cluster's structures on the learned potential PET-MAD-S v1.6.0 (99 atoms): 391 s on 8 vCPUs (Intel Xeon).", "search for a cluster's structures on the learned potential PET-OMat-S v1.0.0 (99 atoms): 378 s on 8 vCPUs (AMD EPYC).", "r²SCAN+rVV10 points of a first look at a cluster, in the DFT code, 4 runs (99 atoms): 11 to 13 s each on one H100.", "r²SCAN+rVV10 points of a first look at a cluster (first steps chosen on PET-MAD-S v1.6.0, corrected to them), in the DFT code, 4 runs (99 atoms): 19 to 27 s each on one H100.", "r²SCAN+rVV10 points of a first look at a cluster (first steps chosen on PET-OMat-S v1.0.0, corrected to them), in the DFT code, 4 runs (99 atoms): 17 to 21 s each on one H100.", "r²SCAN+rVV10 points that relax a cluster (first steps chosen on PET-OMat-S v1.0.0, corrected to them), in the DFT code, 2 runs (99 atoms): 19 to 21 s each on one H100.", "r²SCAN+rVV10 points that relax a cluster, with the search for lower states, in the DFT code (99 atoms): 82 s on one H100.", "r²SCAN+rVV10 points that relax a cluster, with the search for lower states (first steps chosen on PET-OMat-S v1.0.0, corrected to them), in the DFT code (99 atoms): 75 s on one H100.", "RPBE points that relax a cluster, with the search for lower states (first steps chosen on PET-OMat-S v1.0.0, corrected to them), in the DFT code (99 atoms): 36 s on one H100.", "PBEsol points that relax a cluster, with the search for lower states (first steps chosen on PET-OMat-S v1.0.0, corrected to them), in the DFT code (99 atoms): 34 s on one H100.", "r²SCAN+rVV10 single points of a cluster lifted off its slab, with the search for lower states, in the DFT code (3 atoms): 10 s on one H100."]}